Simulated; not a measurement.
{"subject": "Diffusion of H as an interstitial along the coincidence interface of Si-terminated NiSi2(111) with Ta-terminated WC-type TaN(0001)", "series": ["Interstitials diffusing along the coincidence interface of Si-terminated NiSi2(111) with Ta-terminated WC-type TaN(0001), in which the moving element changes", "Diffusion of H as an interstitial along interfaces of NiSi2 (fluorite), in which the liner or cap changes"], "method": "Plane-wave PAW r²SCAN, at a cutoff of 510 eV, with no spin–orbit coupling, zero-point energy, tunnelling or entropy. The periodic cell has 189 sites and one defect, 10.1 Å from its images. Its size is fixed, as are the atoms at its second interface, 16.1 Å away through the NiSi2 and 10.9 Å on the other side. The perfect crystal's cell has 96 sites, and meshes that are about as dense. A learned potential proposed the defect's forms and the hops between them, some of several atoms at once, from 4.5 Å into the NiSi2, where heights are negative, to 1.0 Å beyond the interface. The guest wasn't tried on the sites of the TaN or inside that, where it may lie lower. An optimiser of ours then relaxed on r²SCAN's forces the forms that might be lowest, and the forms and saddles of the lowest routes, aiming at 0.03 eV/Å, on 4 k-points and with a Gaussian smearing of 0.25 eV. Those runs had no spin. Hops in which atoms pass from site to site in a ring round the cell, or that take an antisite about half its width from the rest of the defect, were left out. Each relaxed hop was traced from end to end, in steps that move no atom by more than about 0.7 Å, so a short one may have no points but its ends and its top. No frequencies were calculated. Each energy is a single point on 24 k-points, with a search for lower electronic states, extrapolated from a smearing of 0.15 eV. There the program solves a few k-points and interpolates to the rest, and the search's trials take a coarser mesh. The other methods are such single points on r²SCAN's deciding structures, on 24 k-points, scaled to their own volume of NiSi2: PBEsol (480 eV, lengths × 1.0007) and RPBE (480 eV, lengths × 1.0174). Lengths, charges and moments are r²SCAN's. A route is a chain of hops that carries H on without end, at least partly along the named direction, and its migration barrier is its highest point over that defect's lowest form. Each migration barrier counts from the lowest state in its own cell, so where the interface binds the mover it can have a higher one than the crystal and still carry more.", "known_errors": "In random cases without a gap, a second search, twice as hard and on another potential, changed the easiest direction's value by 0.03 eV on average (2% of the mean value), and by over 0.1 eV in 4 of 32, and the other direction's by 0.02 eV on average (1% of the mean value), and by over 0.1 eV in 3 of 32. In tests, mostly of metals' grain boundaries, a new search in a cell of about twice the area changed the easiest direction's value by 0.15 eV on average (8% of the mean value), and by over 0.1 eV in 7 of 12, and the other direction's by 0.13 eV on average (6% of the mean value), and by over 0.1 eV in 3 of 11. One ordered boundary or interface at 0 K isn't a real one, which is more disordered and has many routes. ", "lab_check": "This sort missed its lab check, of activation energies along wires' interfaces. Differences between liners or caps were off by 0.39 eV, or 128% of their measured size. Real liners and caps are often amorphous, and ours are crystals.", "clean_interface": {"method": "r²SCAN", "surface_cells_of_wire_and_partner": [7, 12], "angle_between_their_shortest_lattice_vectors_deg": 10.9, "wire_strain_percent": 0, "partner_principal_strains_percent": [-1.0, -1.0], "wire_thickness_A": 16.1, "partner_thickness_A": 10.9, "wire_atoms_in_a_full_layer": 21, "wire_atoms_added_at_the_interface": 0, "wires_outer_layers": [{"atoms": 21, "spacing_from_the_partners_first_layer_A": 2.84}], "pairs_across_the_interface": {"Ni-N": {"shortest_A": 4.12}, "Ni-Ta": {"shortest_A": 3.01, "within_3.53_A": {"pairs_per_nm2": 13.7, "mean_A": 3.1}}, "Si-N": {"shortest_A": 3.57}, "Si-Ta": {"shortest_A": 2.47, "within_3.37_A": {"pairs_per_nm2": 30.7, "mean_A": 2.84}}}, "a_layer_of_the_wire": "It has 3 planes, over which its values are means. The outermost plane is 2.12 Å from the partner's first layer.", "work_of_separation_J_m2": 3.55, "work_of_adhesion_against_a_perfect_face_J_m2": 3.55, "work_of_parting_one_layer_within_the_wire_J_m2": 2.13, "found_by": "learned potentials' searches over translations and the number of the wire's formula units, with the lowest forms relaxed in r²SCAN. The orientation and termination were chosen, and the interface was kept sharp."}, "in_the_perfect_crystal": [{"defect": "H as an interstitial", "searched": {"PET-MAD": {"starts": 23, "forms": 2, "paths": 21}, "r²SCAN": {"forms": 2, "paths": 2, "further_tops_looked_at": 3}}, "forms": [{"form": "A", "H": {"neighbours_A": {"Si": [1.77]}, "next_atom_beyond_those_A": 2.24, "Voronoi_volume_A3": 9.3, "Bader_charge_e": -0.55}, "over_the_lowest_form_eV": {"r²SCAN": 0.0}}, {"form": "B", "H": {"neighbours_A": {"Ni": [1.57], "Si": [1.64, 1.64]}, "next_atom_beyond_those_A": 2.31, "Voronoi_volume_A3": 9.8, "Bader_charge_e": -0.72}, "over_the_lowest_form_eV": {"r²SCAN": 0.21}}], "main_hops": [{"hop": 1, "between_forms": ["B", "B"], "atoms_that_move_A": [["H", 2.16]], "H_at_the_top": {"neighbours_A": {"Ni": [1.48], "Si": [1.91, 1.96, 2.1, 2.15]}, "next_atom_beyond_those_A": 2.81, "Voronoi_volume_A3": 9.0, "Bader_charge_e": -0.34}, "top_over_its_two_ends_eV": {"r²SCAN": [0.02, 0.02]}, "top_over_the_lowest_form_eV": {"r²SCAN": 0.23}}, {"hop": 2, "between_forms": ["B", "B"], "atoms_that_move_A": [["H", 0.73]], "H_at_the_top": {"neighbours_A": {"Si": [1.62, 1.62], "Ni": [1.86, 1.86]}, "next_atom_beyond_those_A": 3.01, "Voronoi_volume_A3": 9.7, "Bader_charge_e": -0.67}, "top_over_its_two_ends_eV": {"r²SCAN": [0.06, 0.06]}, "top_over_the_lowest_form_eV": {"r²SCAN": 0.28}}], "lowest_route_in_any_direction": {"hops_in_a_repeat": 3, "repeat_A": 3.8, "highest_hop": 2, "migration_barrier_eV": {"r²SCAN": 0.28, "PBEsol": 0.41, "RPBE": 0.18}}}], "at_the_interface": [{"defect": "H as an interstitial", "searched": {"PET-MAD": {"starts": 107, "forms": 33, "paths": 87}, "r²SCAN": {"forms": 6, "paths": 8, "further_tops_looked_at": 1}}, "forms": [{"form": "A", "H": {"height_A": 0.14, "neighbours_A": {"Ta": [1.93, 1.94, 1.96]}, "next_atom_beyond_those_A": 2.25, "Voronoi_volume_A3": 10.3, "Bader_charge_e": -0.52}, "over_the_lowest_form_eV": {"r²SCAN": 0.0}}, {"form": "B", "H": {"height_A": 0.19, "neighbours_A": {"Ta": [1.9, 1.91, 1.94]}, "next_atom_beyond_those_A": 2.26, "Voronoi_volume_A3": 10.0, "Bader_charge_e": -0.59}, "over_the_lowest_form_eV": {"r²SCAN": 0.07}}, {"form": "C", "H": {"height_A": 0.3, "neighbours_A": {"Ta": [1.85, 1.89, 1.93], "Si": [2.06]}, "next_atom_beyond_those_A": 2.62, "Voronoi_volume_A3": 10.0, "Bader_charge_e": -0.62}, "over_the_lowest_form_eV": {"r²SCAN": 0.27}}, {"form": "D", "H": {"height_A": 0.41, "neighbours_A": {"Ta": [1.84, 1.85, 1.9]}, "next_atom_beyond_those_A": 2.25, "Voronoi_volume_A3": 9.2, "Bader_charge_e": -0.62}, "over_the_lowest_form_eV": {"r²SCAN": 0.55}}, {"form": "E", "H": {"height_A": 0.15, "neighbours_A": {"Ta": [1.9, 1.94, 2.0], "Si": [2.09]}, "next_atom_beyond_those_A": 2.43, "Voronoi_volume_A3": 10.4, "Bader_charge_e": -0.53}, "over_the_lowest_form_eV": {"r²SCAN": 0.57}}, {"form": "F", "H": {"height_A": 0.1, "neighbours_A": {"Si": [1.84], "Ta": [1.9, 1.93, 2.04], "Ni": [2.38], "N": [2.43]}, "next_atom_beyond_those_A": 2.92, "Voronoi_volume_A3": 9.7, "Bader_charge_e": -0.58}, "over_the_lowest_form_eV": {"r²SCAN": 0.85}}], "main_hops": [{"hop": 1, "between_forms": ["B", "F"], "atoms_that_move_A": [["H", 1.63]], "H_at_the_top": {"height_A": -0.01, "neighbours_A": {"Si": [1.82], "Ta": [1.86, 1.89]}, "next_atom_beyond_those_A": 2.29, "Voronoi_volume_A3": 9.9, "Bader_charge_e": -0.58}, "top_over_its_two_ends_eV": {"r²SCAN": [0.8, 0.02]}, "top_over_the_lowest_form_eV": {"r²SCAN": 0.87}}, {"hop": 2, "between_forms": ["C", "F"], "atoms_that_move_A": [["H", 1.75]], "H_at_the_top": {"height_A": -0.02, "neighbours_A": {"Ta": [1.85, 1.86], "Si": [1.86]}, "next_atom_beyond_those_A": 2.27, "Voronoi_volume_A3": 9.8, "Bader_charge_e": -0.56}, "top_over_its_two_ends_eV": {"r²SCAN": [0.68, 0.1]}, "top_over_the_lowest_form_eV": {"r²SCAN": 0.95}}, {"hop": 3, "between_forms": ["B", "D"], "atoms_that_move_A": [["H", 2.8]], "H_at_the_top": {"height_A": 0.02, "neighbours_A": {"Ta": [1.85, 1.89], "Ni": [1.99], "Si": [2.01]}, "next_atom_beyond_those_A": 2.55, "Voronoi_volume_A3": 9.8, "Bader_charge_e": -0.53}, "top_over_its_two_ends_eV": {"r²SCAN": [0.94, 0.46]}, "top_over_the_lowest_form_eV": {"r²SCAN": 1.01}}, {"hop": 4, "between_forms": ["E", "C"], "atoms_that_move_A": [["H", 1.92]], "H_at_the_top": {"height_A": -0.08, "neighbours_A": {"Si": [1.69], "Ta": [1.82, 1.89]}, "next_atom_beyond_those_A": 2.43, "Voronoi_volume_A3": 10.8, "Bader_charge_e": -0.72}, "top_over_its_two_ends_eV": {"r²SCAN": [0.59, 0.89]}, "top_over_the_lowest_form_eV": {"r²SCAN": 1.16}}], "lowest_route_along_[-101]": {"hops_in_a_repeat": 9, "repeat_A": {"[-101]": 7.62, "[1-21]": 6.6}, "highest_hop": 4, "migration_barrier_eV": {"r²SCAN": 1.16, "PBEsol": 1.11, "RPBE": 1.09}}, "lowest_route_along_[1-21]": {"hops_in_a_repeat": 9, "repeat_A": {"[-101]": 7.62, "[1-21]": 6.6}, "highest_hop": 4, "migration_barrier_eV": {"r²SCAN": 1.16, "PBEsol": 1.11, "RPBE": 1.09}}}], "result": {"in the perfect crystal": {"migration_barrier_eV": {"r²SCAN": 0.28, "PBEsol": 0.41, "RPBE": 0.18}}, "along [-101]": {"migration_barrier_eV": {"r²SCAN": 1.16, "PBEsol": 1.11, "RPBE": 1.09}}, "along [1-21]": {"migration_barrier_eV": {"r²SCAN": 1.16, "PBEsol": 1.11, "RPBE": 1.09}}, "segregation_energy_eV_negative_if_bound": {"r²SCAN": -1.95, "PBEsol": -1.67, "RPBE": -1.75}, "easiest_top_over_the_lowest_state_in_the_perfect_crystal_eV": {"r²SCAN": -0.79, "PBEsol": -0.56, "RPBE": -0.66}, "easiest_direction_less_the_perfect_crystal_eV": {"r²SCAN": 0.89, "PBEsol": 0.7, "RPBE": 0.91}, "agreement": "The methods agree on the sign. In r²SCAN, PBEsol and RPBE the migration barrier is higher along the interface. They span 0.21 eV, or 23% of the largest.", "with_the_segregation_energy_counted": {"about": "That difference plus the segregation energy is the change in the activation energy of the flux that this defect carries, while it's dilute and in equilibrium with the perfect crystal. A strongly bound one soon fills its sites, and then gains less. Another defect may carry more.", "easiest_direction_less_the_perfect_crystal_eV": {"r²SCAN": -1.06, "PBEsol": -0.96, "RPBE": -0.83}, "agreement": "The methods agree on the sign. In r²SCAN, PBEsol and RPBE that flux has a lower activation energy along the interface. They span 0.23 eV, or 22% of the largest."}, "log10_rates": {"about": "The common logarithm of (kT/h) exp(−E/kT), per second, with that migration barrier as E. The prefactor is assumed, and entropies and correlation are left out, so it may be off by a few powers of ten. It's for a defect that is already there.", "at_100_C": {"easiest direction": {"r²SCAN": -2.8, "PBEsol": -2.1, "RPBE": -1.8, "spread": 1.0}, "perfect crystal": {"r²SCAN": 9.1, "PBEsol": 7.4, "RPBE": 10.5, "spread": 3.1}}, "at_400_C": {"easiest direction": {"r²SCAN": 4.5, "PBEsol": 4.8, "RPBE": 5.0, "spread": 0.5}, "perfect crystal": {"r²SCAN": 11.1, "PBEsol": 10.1, "RPBE": 11.8, "spread": 1.7}}}}, "structures": {"of": "H as an interstitial, at the interface, relaxed in r²SCAN", "cell_A": [[9.52, 3.2978, 0.0], [-7.616, 6.5957, 0.0], [0.0, 0.0, 26.9676]], "interface_at_z_A": 13.48, "symbols": "Si Si Si Si Si Si Si Ni Ni Ni Ni Ni Ni Ni Si Si Si Si Si Si Si N N N N N N N N N N N N Ta Ta Ta Ta Ta Ta Ta Ta Ta Ta Ta Ta Si Si Si Si Si Si Si Ni Ni Ni Ni Ni Ni Ni Si Si Si Si Si Si Si Si Si Si Si Si Si Si Ni Ni Ni Ni Ni Ni Ni Si Si Si Si Si Si Si Si Si Si Si Si Si Si Ni Ni Ni Ni Ni Ni Ni Si Si Si Si Si Si Si Si Si Si Si Si Si Si Ni Ni Ni Ni Ni Ni Ni Si Si Si Si Si Si Si Ta Ta Ta Ta Ta Ta Ta Ta Ta Ta Ta Ta N N N N N N N N N N N N Ta Ta Ta Ta Ta Ta Ta Ta Ta Ta Ta Ta N N N N N N N N N N N N Ta Ta Ta Ta Ta Ta Ta Ta Ta Ta Ta Ta H", "lowest_form_A": [[-7.61, 6.6, 25.38], [-1.95, 3.1, 25.42], [-3.95, 6.74, 25.42], [2.03, 3.43, 25.39], [0.2, 6.65, 25.42], [5.54, 3.34, 25.39], [3.86, 6.42, 25.39], [0.0, 8.83, 26.05], [5.7, 5.43, 26.37], [-5.74, 5.48, 26.05], [0.04, 2.18, 26.05], [-1.9, 5.5, 25.77], [3.76, 2.24, 26.37], [1.97, 5.52, 26.37], [7.63, 4.37, 26.93], [-3.8, 4.42, 26.81], [1.88, 1.1, 26.93], [-0.02, 4.39, 26.81], [-1.89, 7.68, 26.81], [3.81, 4.4, 0.14], [1.92, 7.72, 26.93], [3.81, 4.4, 21.87], [0.02, 7.69, 21.76], [0.96, 4.91, 21.77], [1.92, 2.19, 21.81], [4.79, 1.67, 21.77], [-1.9, 5.5, 21.66], [-0.96, 2.73, 21.76], [-4.76, 6.06, 21.76], [5.68, 6.61, 21.77], [6.66, 3.87, 21.81], [-7.61, 6.6, 21.84], [2.84, 7.13, 21.81], [5.39, 5.03, 23.35], [1.53, 8.22, 23.31], [2.47, 5.45, 23.35], [3.57, 2.71, 23.35], [6.4, 2.23, 23.23], [-0.36, 5.99, 23.13], [0.64, 3.23, 23.23], [-3.1, 6.58, 23.13], [-2.24, 3.91, 23.13], [-1.26, 1.16, 23.31], [-5.98, 7.11, 23.31], [4.39, 7.72, 23.23], [-5.7, 5.49, 1.44], [0.01, 2.19, 1.44], [-1.89, 5.49, 1.3], [3.82, 2.21, 1.63], [1.94, 5.48, 1.63], [0.02, 8.79, 1.44], [5.71, 5.47, 1.63], [1.92, 7.73, 2.3], [7.67, 4.37, 2.3], [-3.79, 4.44, 2.24], [1.89, 1.07, 2.3], [-0.03, 4.37, 2.24], [-1.84, 7.66, 2.24], [3.82, 4.39, 2.45], [-7.6, 6.59, 3.11], [-1.91, 3.29, 3.05], [-3.78, 6.61, 3.05], [1.89, 3.28, 3.07], [0.03, 6.56, 3.05], [5.75, 3.27, 3.07], [3.83, 6.62, 3.07], [-3.78, 4.42, 4.59], [1.93, 1.08, 4.63], [-0.01, 4.36, 4.59], [-1.84, 7.66, 4.59], [3.84, 4.38, 4.7], [1.93, 7.7, 4.63], [7.66, 4.37, 4.63], [3.85, 6.6, 5.39], [-7.58, 6.58, 5.45], [-1.92, 3.27, 5.38], [-3.75, 6.62, 5.39], [1.91, 3.28, 5.38], [0.06, 6.53, 5.39], [5.76, 3.26, 5.39], [-5.64, 5.49, 6.16], [0.01, 2.21, 6.16], [-1.87, 5.47, 6.18], [3.84, 2.21, 6.2], [1.96, 5.47, 6.21], [0.03, 8.74, 6.14], [5.72, 5.46, 6.21], [-1.89, 3.29, 7.74], [-3.72, 6.59, 7.75], [1.94, 3.3, 7.73], [0.05, 6.53, 7.74], [5.74, 3.26, 7.73], [3.87, 6.56, 7.73], [-7.56, 6.58, 7.75], [5.72, 5.45, 8.55], [-5.61, 5.45, 8.44], [0.04, 2.24, 8.45], [-1.85, 5.46, 8.47], [3.85, 2.22, 8.54], [1.99, 5.45, 8.56], [0.01, 8.74, 8.42], [-3.67, 4.38, 9.43], [1.94, 1.06, 9.17], [0.0, 4.45, 9.46], [-1.88, 7.6, 9.39], [3.86, 4.36, 9.47], [1.94, 7.69, 9.16], [7.68, 4.37, 9.16], [0.09, 2.24, 10.76], [-1.88, 5.51, 12.45], [3.86, 2.18, 10.91], [1.98, 5.46, 10.93], [0.05, 8.78, 10.71], [5.75, 5.45, 10.91], [-5.63, 5.42, 10.73], [7.76, 4.36, 11.38], [-3.78, 4.25, 11.81], [1.89, 1.03, 11.4], [0.17, 4.41, 11.85], [-1.83, 7.79, 11.69], [3.87, 4.36, 11.92], [1.98, 7.75, 11.39], [-1.63, 3.01, 12.38], [-4.21, 6.42, 12.43], [1.99, 3.07, 12.45], [0.21, 6.9, 12.37], [5.97, 3.43, 12.41], [3.7, 6.62, 12.43], [-7.58, 6.57, 12.33], [5.34, 4.97, 14.54], [1.62, 8.2, 14.44], [2.54, 5.45, 14.54], [3.49, 2.8, 14.61], [-1.26, 8.75, 14.58], [-0.3, 5.98, 14.62], [0.58, 3.31, 14.58], [-3.13, 6.64, 14.64], [-2.3, 3.86, 14.62], [8.19, 4.39, 14.42], [1.6, 0.6, 14.44], [-5.04, 4.44, 14.58], [3.8, 4.41, 16.04], [0.03, 7.68, 16.01], [0.96, 4.93, 16.05], [1.9, 2.22, 16.0], [4.76, 1.67, 16.07], [-1.91, 5.49, 16.08], [-0.99, 2.73, 16.0], [-4.76, 6.08, 16.02], [5.68, 6.59, 16.05], [6.64, 3.84, 15.98], [-7.61, 6.6, 15.91], [2.87, 7.13, 15.98], [5.39, 4.94, 17.46], [1.59, 8.25, 17.42], [2.54, 5.5, 17.46], [3.48, 2.76, 17.48], [-1.26, 8.8, 17.46], [-0.31, 6.05, 17.46], [0.63, 3.29, 17.46], [-3.18, 6.6, 17.48], [-2.23, 3.84, 17.46], [8.25, 4.39, 17.42], [1.58, 0.56, 17.42], [-5.09, 4.4, 17.45], [3.81, 4.4, 18.92], [0.01, 7.7, 18.89], [0.96, 4.94, 18.9], [1.9, 2.19, 18.9], [4.76, 1.66, 18.91], [-1.9, 5.5, 18.89], [-0.95, 2.73, 18.89], [-4.78, 6.05, 18.89], [5.7, 6.59, 18.9], [6.67, 3.85, 18.9], [-7.62, 6.6, 18.89], [2.85, 7.15, 18.9], [5.39, 4.95, 20.38], [1.59, 8.25, 20.36], [2.54, 5.49, 20.38], [3.5, 2.76, 20.38], [6.36, 2.21, 20.35], [-0.3, 6.04, 20.32], [0.64, 3.28, 20.35], [-3.18, 6.61, 20.32], [-2.23, 3.84, 20.32], [8.25, 4.39, 20.36], [1.58, 0.55, 20.36], [4.43, 7.7, 20.35], [4.74, 1.66, 13.62]], "top_of_the_easiest_route_A": [[-7.61, 6.6, 25.38], [-1.95, 3.1, 25.42], [-3.95, 6.74, 25.42], [2.03, 3.43, 25.39], [0.2, 6.65, 25.42], [5.54, 3.34, 25.39], [3.86, 6.42, 25.39], [0.0, 8.83, 26.05], [5.7, 5.43, 26.37], [-5.74, 5.48, 26.05], [0.04, 2.18, 26.05], [-1.9, 5.5, 25.77], [3.76, 2.24, 26.37], [1.97, 5.52, 26.37], [7.63, 4.37, 26.93], [-3.8, 4.42, 26.81], [1.88, 1.1, 26.93], [-0.02, 4.39, 26.81], [-1.89, 7.68, 26.81], [3.81, 4.4, 0.14], [1.92, 7.72, 26.93], [3.81, 4.4, 21.87], [0.02, 7.69, 21.76], [0.96, 4.91, 21.77], [1.92, 2.19, 21.81], [4.79, 1.67, 21.77], [-1.9, 5.5, 21.66], [-0.96, 2.73, 21.76], [-4.76, 6.06, 21.76], [5.68, 6.61, 21.77], [6.66, 3.87, 21.81], [-7.61, 6.6, 21.84], [2.84, 7.13, 21.81], [5.39, 5.03, 23.35], [1.53, 8.22, 23.31], [2.47, 5.45, 23.35], [3.57, 2.71, 23.35], [6.4, 2.23, 23.23], [-0.36, 5.99, 23.13], [0.64, 3.23, 23.23], [-3.1, 6.58, 23.13], [-2.24, 3.91, 23.13], [-1.26, 1.16, 23.31], [-5.98, 7.11, 23.31], [4.39, 7.72, 23.23], [-5.73, 5.52, 1.44], [-0.01, 2.21, 1.44], [-1.91, 5.51, 1.3], [3.79, 2.24, 1.63], [1.91, 5.51, 1.63], [-0.01, 8.81, 1.44], [5.68, 5.5, 1.63], [1.89, 7.76, 2.3], [7.63, 4.4, 2.3], [-3.82, 4.47, 2.24], [1.85, 1.1, 2.3], [-0.06, 4.39, 2.24], [-1.87, 7.69, 2.23], [3.79, 4.42, 2.45], [-7.64, 6.62, 3.12], [-1.94, 3.32, 3.05], [-3.81, 6.64, 3.05], [1.86, 3.31, 3.07], [-0.0, 6.6, 3.05], [5.72, 3.3, 3.07], [3.8, 6.65, 3.07], [-3.84, 4.48, 4.59], [1.86, 1.13, 4.63], [-0.06, 4.42, 4.59], [-1.9, 7.72, 4.58], [3.78, 4.44, 4.7], [1.88, 7.75, 4.63], [7.59, 4.43, 4.63], [3.78, 6.66, 5.39], [-7.66, 6.65, 5.46], [-1.98, 3.34, 5.39], [-3.82, 6.69, 5.38], [1.85, 3.34, 5.39], [0.0, 6.6, 5.38], [5.69, 3.32, 5.39], [-5.71, 5.56, 6.14], [-0.06, 2.28, 6.17], [-1.94, 5.55, 6.18], [3.77, 2.27, 6.21], [1.89, 5.53, 6.2], [-0.05, 8.8, 6.16], [5.66, 5.53, 6.2], [-1.99, 3.38, 7.75], [-3.82, 6.68, 7.73], [1.85, 3.38, 7.73], [-0.05, 6.62, 7.74], [5.65, 3.34, 7.73], [3.78, 6.66, 7.73], [-7.68, 6.67, 7.75], [5.62, 5.54, 8.54], [-5.72, 5.56, 8.42], [-0.06, 2.33, 8.46], [-1.95, 5.57, 8.47], [3.76, 2.3, 8.55], [1.89, 5.54, 8.54], [-0.1, 8.82, 8.45], [-3.81, 4.49, 9.38], [1.84, 1.16, 9.18], [-0.1, 4.54, 9.43], [-2.0, 7.68, 9.45], [3.74, 4.46, 9.44], [1.85, 7.78, 9.16], [7.58, 4.46, 9.16], [-0.04, 2.33, 10.78], [-1.96, 5.65, 12.48], [3.74, 2.31, 10.92], [1.85, 5.59, 10.91], [-0.12, 8.89, 10.75], [5.58, 5.55, 10.9], [-5.77, 5.57, 10.72], [7.61, 4.47, 11.38], [-3.97, 4.42, 11.71], [1.78, 1.17, 11.41], [0.01, 4.52, 11.8], [-2.04, 7.88, 11.82], [3.74, 4.49, 11.89], [1.83, 7.88, 11.39], [-1.96, 3.36, 11.96], [-4.24, 6.64, 12.4], [1.86, 3.26, 12.41], [0.08, 7.04, 12.41], [5.79, 3.49, 12.44], [3.54, 6.77, 12.45], [-7.68, 6.69, 12.35], [5.35, 4.94, 14.59], [1.63, 8.18, 14.41], [2.56, 5.44, 14.56], [3.52, 2.77, 14.53], [-1.26, 8.74, 14.57], [-0.29, 5.96, 14.62], [0.62, 3.31, 14.61], [-3.13, 6.64, 14.63], [-2.25, 3.83, 14.56], [8.23, 4.34, 14.5], [1.61, 0.59, 14.46], [-5.01, 4.42, 14.58], [3.82, 4.38, 16.03], [0.04, 7.67, 16.0], [0.98, 4.92, 16.06], [1.92, 2.21, 16.0], [4.78, 1.66, 16.05], [-1.9, 5.48, 16.06], [-0.97, 2.71, 16.02], [-4.76, 6.07, 16.02], [5.71, 6.58, 16.05], [6.65, 3.82, 16.0], [-7.6, 6.58, 15.94], [2.88, 7.12, 15.98], [5.4, 4.94, 17.47], [1.6, 8.24, 17.42], [2.55, 5.49, 17.47], [3.5, 2.74, 17.46], [-1.25, 8.79, 17.46], [-0.3, 6.04, 17.46], [0.64, 3.28, 17.46], [-3.17, 6.59, 17.46], [-2.22, 3.83, 17.46], [8.25, 4.38, 17.43], [1.59, 0.55, 17.43], [-5.07, 4.4, 17.45], [3.81, 4.39, 18.92], [0.02, 7.7, 18.89], [0.97, 4.93, 18.9], [1.91, 2.19, 18.9], [4.77, 1.66, 18.9], [-1.9, 5.49, 18.88], [-0.95, 2.73, 18.89], [-4.77, 6.05, 18.89], [5.71, 6.59, 18.9], [6.67, 3.84, 18.91], [-7.61, 6.59, 18.89], [2.86, 7.14, 18.9], [5.39, 4.94, 20.38], [1.6, 8.24, 20.36], [2.54, 5.49, 20.38], [3.5, 2.75, 20.38], [6.36, 2.21, 20.35], [-0.3, 6.04, 20.31], [0.64, 3.28, 20.35], [-3.17, 6.6, 20.32], [-2.22, 3.83, 20.31], [8.25, 4.39, 20.36], [1.59, 0.55, 20.36], [4.43, 7.69, 20.35], [-1.78, 2.5, 13.4]]}, "run_times": ["search for forms and paths on the learned potential PET-MAD (190 atoms): 3,282 s on 16 vCPUs (AMD EPYC).", "r²SCAN relaxations of forms, paths and saddles in the DFT code, 8 runs (190 atoms): 11 to 93 s each on one H100.", "force constants on the learned potential PET-MAD, from which DFT's optimiser starts, 6 runs (190 atoms): 67 to 246 s each on 8 vCPUs (Intel Xeon).", "search for forms and paths on the learned potential PET-MAD, 8 runs (97 to 190 atoms): 2 to 678 s each on 8 vCPUs (AMD EPYC, Intel Xeon).", "r²SCAN single point, with a search for lower electronic states, in the DFT code, 10 runs (190 atoms): 69 to 96 s each on one H100.", "PBEsol stresses of the perfect crystal, for its lattice, in the DFT code (3 atoms): 6 s on 16 vCPUs (AMD EPYC).", "PBEsol single point, with a search for lower electronic states, in the DFT code, 2 runs (190 atoms): 33 to 41 s each on one H100.", "RPBE stresses of the perfect crystal, for its lattice, in the DFT code (3 atoms): 6 s on 16 vCPUs (AMD EPYC).", "RPBE single point, with a search for lower electronic states, in the DFT code, 2 runs (190 atoms): 35 to 42 s each on one H100.", "r²SCAN single point, with a search for lower electronic states, in the DFT code (189 atoms): 75 s on one H200.", "PBEsol single point, with a search for lower electronic states, in the DFT code (189 atoms): 39 s on one H200.", "RPBE single point, with a search for lower electronic states, in the DFT code (189 atoms): 31 s on one H200.", "r²SCAN relaxations of forms, paths and saddles in the DFT code, 4 runs (97 atoms): 136 to 993 s each on 8 vCPUs (AMD EPYC).", "r²SCAN single point, with a search for lower electronic states, in the DFT code, 5 runs (96 to 97 atoms): 412 to 1,308 s each on 8 vCPUs (AMD EPYC, AMD EPYC 9755, Intel Xeon).", "PBEsol single point, with a search for lower electronic states, in the DFT code, 4 runs (96 to 97 atoms): 225 to 415 s each on 8 vCPUs (AMD EPYC, Intel Xeon).", "RPBE single point, with a search for lower electronic states, in the DFT code, 4 runs (96 to 97 atoms): 290 to 588 s each on 8 vCPUs (AMD EPYC, Intel Xeon)."]}